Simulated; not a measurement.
{"material": "a (001) superlattice of perovskite SrTiO₃ and SrZrO₃, with 3 and 1 planes of cations in turn, stress-free", "wanted": "its energy against competing phases", "series": ["a (001) superlattice of perovskite SrTiO₃ and another oxide, with 3 and 1 planes of cations in turn, stress-free: that oxide changes", "a (001) superlattice of perovskite SrTiO₃ and SrZrO₃, stress-free: the number of planes of each changes", "a (hkl) superlattice of perovskite SrTiO₃ and SrZrO₃, with 3 and 1 planes of cations in turn, stress-free: the layers' plane changes"], "method": "Plane-wave PAW DFT in VASP 6.6.1 (a patched build, r10 and r13), at 0 K and without spin, in a neutral periodic cell, Sr₁₆Ti₁₂Zr₄O₄₈. It has a cutoff of 600 eV, mostly the GW potentials, a correction for Pulay stress, and 4 k-points, moved a quarter of a step off Γ. The learned potential PET-MAD searched for distortions from 34 shaken starts, and PBEsol relaxed its lowest 3 minima and went on from the lowest. Each functional relaxed the atoms and the lattice itself, and went on downhill wherever a vibration at Γ was unstable, alone or with a strain, whose stiffness was taken from the learned potential. So only distortions with this cell's period were tried. Each other phase has its own search and relaxations, in a cell and on a k-mesh of its own. HSE06's energies are for the r²SCAN+rVV10 structures, as PBEsol's on a fine k-mesh plus the hybrid's change from it on a coarse one.", "definitions": "A formula unit is that of the undoped host, SrTiO₃, with its share of any added or missing atoms. Energies have no zero-point or thermal part, and no surfaces. A cell's framework is the bonds of the cations on Ti's sites, up to 1.3 times each one's mean length. The cell counts as its phase while it keeps most of the ideal framework's bonds, gains few others, and keeps roughly its shape, so it may be tilted, distorted, or rebuilt around a dopant. Coordinations are Hoppe's effective ones. Other compounds of these elements, which weren't tried, may lie lower.", "known_errors": ["These energies have no check against measurements for such oxides.", "No superlattice has a check against measurements.", "In four cases, finer k-meshes moved these energies by up to 1.5 meV per formula unit (6% of that difference), and HSE06's by up to 4 meV (1% of that one).", "The learned potential slightly favours polar forms. Of the first 135 cells that were searched again from another seed, two ended lower, by 1 and 4 meV per formula unit. "], "a_formula_unit_could_split_into": {"perovskite SrTiO₃": 0.75, "perovskite SrZrO₃": 0.25}, "its energy over the compounds into which it could split, in meV per formula unit": {"r²SCAN+rVV10": 51.0, "PBEsol": 46.9, "LDA": 53.8, "HSE06": 54.0, "methods_agree_on_the_sign": "yes"}, "each_phase_in_r²SCAN+rVV10": {"perovskite": {"space_group": "Pc", "a_b_c_A": [3.95, 3.95, 3.955], "volume_per_formula_unit_A3": 61.71, "mean_bond_A_and_coordination": {"Sr": [2.733, 10.7], "Ti": [1.949, 5.7], "Zr": [2.069, 6.0]}, "framework's_bonds": {"ideal": 96, "lost": 0, "new": 0}, "largest_shift_from_an_ideal_site_A": 0.57, "HSE06_gap_eV": 3.78}, "perovskite SrTiO₃": {"space_group": "Cc", "a_b_c_A": [3.899, 3.899, 3.894], "volume_per_formula_unit_A3": 59.2, "mean_bond_A_and_coordination": {"Sr": [2.743, 11.7], "Ti": [1.949, 5.9]}, "framework's_bonds": {"ideal": 24, "lost": 0, "new": 0}, "largest_shift_from_an_ideal_site_A": 0.13, "HSE06_gap_eV": 3.49}, "perovskite SrZrO₃": {"space_group": "Pnma", "a_b_c_A": [4.103, 4.103, 4.095], "volume_per_formula_unit_A3": 68.93, "mean_bond_A_and_coordination": {"Sr": [2.671, 7.8], "Zr": [2.097, 6.0]}, "framework's_bonds": {"ideal": 24, "lost": 0, "new": 0}, "largest_shift_from_an_ideal_site_A": 0.45, "HSE06_gap_eV": 5.35}}, "run_times": ["a search with the learned potential PET-MAD, 3 runs (20 to 80 atoms): 70 to 551 s each on 16 vCPUs (AMD EPYC, Intel Xeon).", "PBEsol relaxation in VASP, 7 runs (80 atoms): 779 to 1,758 s each on 32 vCPUs (AMD EPYC, Intel Xeon).", "PBEsol forces on displaced atoms in VASP, 16 runs (80 atoms): 1,973 to 3,914 s each on 32 vCPUs (AMD EPYC, Intel Xeon).", "r²SCAN+rVV10 relaxation in VASP, 2 runs (80 atoms): 3,299 to 3,676 s each on 32 vCPUs (AMD EPYC).", "PBEsol permittivity and Born charges by perturbation theory in VASP, 2 runs (80 atoms): 8,054 to 11,165 s each on 32 vCPUs (AMD EPYC).", "r²SCAN+rVV10 forces on displaced atoms in VASP, 15 runs (80 atoms): 1,179 to 2,599 s each on 32 vCPUs (AMD EPYC, Intel Xeon).", "LDA relaxation in VASP, 3 runs (80 atoms): 640 to 1,665 s each on 32 vCPUs (AMD EPYC, Intel Xeon).", "LDA forces on displaced atoms in VASP, 9 runs (80 atoms): 834 to 4,299 s each on 32 vCPUs (AMD EPYC, Intel Xeon).", "r²SCAN+rVV10 relaxation under constant forces in VASP, 2 runs (80 atoms): 3,888 to 4,428 s each on 32 vCPUs (AMD EPYC, Intel Xeon).", "r²SCAN+rVV10 levels on a fine mesh in VASP (80 atoms): 3,514 s on 32 vCPUs (AMD EPYC).", "PBEsol relaxation under constant forces in VASP, 3 runs (80 atoms): 973 to 1,659 s each on 32 vCPUs (AMD EPYC).", "PBEsol levels on a fine mesh in VASP, 2 runs (80 atoms): 1,715 to 1,923 s each on 32 vCPUs (AMD EPYC).", "LDA permittivity and Born charges by perturbation theory in VASP (80 atoms): 10,271 s on 32 vCPUs (Intel Xeon).", "LDA relaxation under constant forces in VASP, 5 runs (80 atoms): 1,029 to 2,603 s each on 32 vCPUs (AMD EPYC, Intel Xeon).", "LDA levels on a fine mesh in VASP (80 atoms): 2,420 s on 32 vCPUs (AMD EPYC).", "HSE06 single point in VASP, 3 runs (20 to 80 atoms): 371 to 6,429 s each on 32 vCPUs (AMD EPYC, Intel Xeon).", "dielectric-dependent hybrid single point in VASP (80 atoms): 6,111 s on 32 vCPUs (AMD EPYC).", "PBEsol relaxation in VASP, 4 runs (20 atoms): 110 to 316 s each on 16 vCPUs (AMD EPYC).", "PBEsol forces on displaced atoms in VASP, 4 runs (20 atoms): 511 to 1,289 s each on 16 vCPUs (AMD EPYC, Intel Xeon).", "r²SCAN+rVV10 relaxation in VASP, 3 runs (20 atoms): 293 to 1,237 s each on 16 vCPUs (AMD EPYC).", "PBEsol permittivity and Born charges by perturbation theory in VASP, 2 runs (20 atoms): 721 to 1,308 s each on 16 vCPUs (AMD EPYC).", "r²SCAN+rVV10 forces on displaced atoms in VASP, 5 runs (20 atoms): 593 to 840 s each on 16 vCPUs (AMD EPYC, Intel Xeon).", "LDA relaxation in VASP, 2 runs (20 atoms): 265 to 856 s each on 16 vCPUs (AMD EPYC).", "LDA forces on displaced atoms in VASP, 4 runs (20 atoms): 135 to 689 s each on 16 vCPUs (AMD EPYC).", "PBEsol levels on a fine mesh in VASP, 2 runs (20 atoms): 176 to 223 s each on 16 vCPUs (AMD EPYC)."]}